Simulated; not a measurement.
{"formula": "TaNb6Sb", "space_group": "Pm-3", "property": "Bader charges", "method": {"name": "r²SCAN, with Bader's analysis of the density", "program": "our DFT code", "known_error": "In our tests on over 100 crystals, our DFT code's and VASP's mean charges of an element differed by 0.01 e in the median, and by about 0.3 e at most, in perchlorates, where our DFT code's match a calculation with all the electrons."}, "notes": ["A Bader charge is not an oxidation state: in a salt it's usually smaller, and in an alloy it also counts how the atoms share the space.", "Our own script averages the atoms' charges, and gives any maximum of the density on a bond between two like atoms of a non-metal or metalloid to those atoms.", "Electrons between the atoms, as in an electride, count as an atom's unless the density has a maximum there.", "The values leave out spin–orbit coupling."], "values": {"mean_charges_e": {"Ta": -0.3, "Nb": 0.25, "Sb": -1.2}, "mean_basin_volumes_Å3": {"Ta": 19.8, "Nb": 17.3, "Sb": 23.9}}, "structure": {"cell": {"a": 5.283}, "sites": [["Ta", "1a", 0, 0, 0], ["Nb", "6f", 0.2436, 0, 0.5], ["Sb", "1b", 0.5, 0.5, 0.5]], "relaxed_in": "r²SCAN", "starting_structure": "a guess, made by putting other elements into another crystal's structure, and relaxing or resizing it with learned potentials"}, "ground_state": {"method": "r²SCAN", "program": "our DFT code", "energy_above_hull_meV_per_atom": 0, "magnetic_order": "none"}, "run_times": {"this_property": ["Our DFT code, r²SCAN single point with Bader charges (8 atoms, 686 k-points): 51 s on 4 vCPUs (AMD EPYC)."]}}